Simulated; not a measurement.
{"material": "amorphous Si₅₈La₄₂ oxide", "family": "silicate, aluminate and oxynitride glasses", "design": {"Al": 0, "Mg": 0, "Sr": 0, "La": 42, "Y": 0, "Sc": 0, "Ta": 0, "Ti": 0, "nitrogen": 0}, "nominal_atomic_percent": {"Si": 20.79, "La": 15.05, "O": 64.16}, "method": "One small cell of this glass, which a learned potential quenched from the melt. r²SCAN in the DFT code relaxed the atoms without spin, in a cell whose volume the potential had set, and HSE06 was run on the result. A gap lies between a cell's highest filled and lowest empty levels at Γ, so tail and defect states count. The formation energy is from the elements' crystals and O₂ and N₂ molecules, with no correction. The quench is many orders of magnitude faster than any real melt's, and the glass has no hydrogen or pores, so a deposited film may be denser or lighter. This composition may crystallise or unmix when it is really melted.", "check_against_measurements": "None of these values has been checked against measurements.", "atoms_in_the_cell": {"La": 12, "O": 52, "Si": 17}, "shows_crystalline_order": false, "formation_energy_ev_per_atom": -3.285, "r2scan_gap_ev": 4.256, "hse06_gap_ev": 5.744, "relaxation": {"converged": true, "steps": 8, "energy_change_ev": -0.113, "largest_force_left_ev_per_angstrom": 0.016}, "structure_from_the_learned_potential": {"cubic_cell_side_angstrom": 10.628, "positions_angstrom": {"La": [[9.968, 3.364, 10.33], [1.681, 2.048, 5.212], [9.965, 9.363, 4.896], [7.179, 9.26, 2.596], [9.798, 6.339, 2.456], [6.635, 2.624, 1.257], [3.427, 5.603, 7.885], [7.681, 10.525, 8.988], [2.633, 1.994, 9.243], [3.341, 9.089, 9.316], [6.393, 7.651, 6.065], [9.958, 7.284, 8.476]], "O": [[8.22, 6.3, 6.834], [8.703, 3.749, 6.372], [6.32, 6.393, 10.305], [0.352, 1.045, 2.998], [5.095, 7.334, 8.314], [9.289, 4.938, 8.712], [0.859, 10.025, 1.05], [4.45, 3.512, 8.77], [1.504, 10.365, 5.485], [3.652, 0.465, 0.148], [8.006, 4.613, 0.781], [5.801, 9.098, 10.141], [7.975, 8.492, 4.686], [3.149, 4.681, 0.988], [1.074, 6.347, 7.088], [10.204, 7.908, 0.039], [6.655, 2.167, 9.575], [1.351, 10.392, 8.945], [0.339, 4.533, 5.236], [2.765, 0.803, 2.494], [4.107, 0.438, 8.187], [7.543, 6.962, 1.923], [4.068, 9.188, 1.878], [8.48, 0.375, 3.633], [0.143, 7.106, 4.641], [2.943, 8.736, 4.204], [6.257, 10.012, 6.975], [1.178, 2.033, 0.639], [3.143, 8.658, 6.897], [3.141, 3.676, 5.977], [0.559, 5.252, 0.847], [4.873, 5.649, 5.801], [9.744, 8.728, 2.485], [7.68, 8.086, 8.694], [8.875, 2.291, 1.815], [2.458, 6.661, 9.896], [5.807, 1.962, 7.014], [8.693, 10.074, 0.529], [9.814, 9.932, 7.421], [4.053, 0.222, 5.595], [9.773, 2.509, 4.433], [2.484, 5.925, 4.891], [8.688, 4.86, 3.84], [5.653, 4.968, 1.708], [1.727, 4.23, 9.419], [9.662, 1.27, 9.09], [0.886, 1.7, 7.333], [6.773, 4.287, 7.974], [5.454, 8.17, 3.866], [3.702, 6.737, 2.475], [5.522, 0.753, 2.098], [3.988, 4.294, 3.504]], "Si": [[4.089, 5.217, 2.167], [9.41, 1.566, 3.137], [5.906, 2.962, 8.327], [2.92, 9.579, 5.616], [3.722, 4.855, 5.023], [0.126, 0.469, 8.138], [10.03, 9.238, 0.947], [6.941, 5.797, 1.02], [6.253, 7.732, 9.397], [1.95, 5.298, 0.014], [0.987, 6.049, 5.505], [4.065, 0.184, 1.666], [8.218, 4.837, 7.486], [1.318, 0.827, 1.679], [9.413, 4.015, 4.964], [5.071, 0.475, 6.901], [4.026, 8.178, 3.163]]}}, "structure_relaxed_by_dft": {"cubic_cell_side_angstrom": 10.628, "positions_angstrom": {"La": [[9.968, 3.367, 10.363], [1.678, 2.04, 5.195], [9.971, 9.393, 4.877], [7.166, 9.289, 2.61], [9.77, 6.354, 2.486], [6.643, 2.677, 1.351], [3.446, 5.59, 7.915], [7.683, 10.535, 8.962], [2.619, 1.977, 9.25], [3.338, 9.084, 9.257], [6.389, 7.633, 6.065], [9.932, 7.245, 8.466]], "O": [[8.241, 6.252, 6.809], [8.694, 3.69, 6.376], [6.349, 6.412, 10.269], [0.302, 0.961, 2.984], [5.085, 7.324, 8.303], [9.285, 4.91, 8.71], [0.815, 10.013, 1.005], [4.454, 3.499, 8.781], [1.532, 10.373, 5.495], [3.624, 0.432, 0.133], [8.024, 4.655, 0.788], [5.793, 9.108, 10.103], [7.979, 8.512, 4.675], [3.161, 4.687, 0.988], [1.107, 6.355, 7.084], [10.164, 7.893, 0.035], [6.653, 2.199, 9.664], [1.348, 10.385, 8.908], [0.328, 4.542, 5.253], [2.729, 0.753, 2.491], [4.071, 0.463, 8.158], [7.536, 7.001, 1.911], [4.154, 9.205, 1.904], [8.422, 0.434, 3.643], [0.137, 7.114, 4.649], [2.95, 8.735, 4.206], [6.222, 9.965, 6.988], [1.173, 2.018, 0.663], [3.195, 8.66, 6.875], [3.176, 3.64, 5.952], [0.568, 5.259, 0.896], [4.859, 5.655, 5.813], [9.715, 8.735, 2.484], [7.673, 8.109, 8.653], [8.9, 2.337, 1.826], [2.46, 6.656, 9.921], [5.884, 1.914, 7.094], [8.657, 10.058, 0.527], [9.799, 9.945, 7.406], [4.094, 0.23, 5.574], [9.811, 2.501, 4.431], [2.471, 5.894, 4.866], [8.678, 4.828, 3.856], [5.666, 5.012, 1.694], [1.714, 4.224, 9.446], [9.699, 1.302, 9.086], [0.885, 1.694, 7.29], [6.781, 4.275, 7.99], [5.472, 8.138, 3.884], [3.699, 6.765, 2.467], [5.463, 0.833, 2.089], [4.026, 4.316, 3.496]], "Si": [[4.103, 5.247, 2.16], [9.406, 1.571, 3.141], [5.922, 2.955, 8.379], [2.948, 9.595, 5.611], [3.725, 4.85, 5.023], [0.122, 0.47, 8.119], [9.99, 9.219, 0.936], [6.953, 5.838, 0.999], [6.25, 7.753, 9.363], [1.939, 5.301, 0.034], [0.987, 6.053, 5.506], [4.046, 0.189, 1.653], [8.229, 4.793, 7.477], [1.286, 0.784, 1.671], [9.419, 4.002, 4.973], [5.081, 0.465, 6.906], [4.051, 8.187, 3.178]]}}, "run_times": ["a learned potential's quench at 7 K/ps in LAMMPS, 4 melts to a run, 4 runs (399 atoms): 3,653 to 3,701 s each on 4 vCPUs (AMD EPYC).", "a learned potential's quench of 6 small cells in LAMMPS (81 atoms): 197 s on 4 vCPUs (AMD EPYC).", "r²SCAN relaxation, 6 runs (78 to 81 atoms): 54 to 77 s each on 16 vCPUs (Intel Xeon).", "r²SCAN single point, 6 runs (78 to 81 atoms): 9 to 15 s each on 16 vCPUs (Intel Xeon).", "HSE06 single point, 6 runs (78 to 81 atoms): 19 to 38 s each on 16 vCPUs (Intel Xeon)."]}